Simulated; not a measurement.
{"formula": "RbPaPo3", "space_group": "P6_3/mmc", "property": "plasma frequency and Fermi velocity", "method": {"name": "r²SCAN+rVV10", "program": "The DFT code and BoltzTraP2 26.3.1", "known_error": "In our tests on 28 metals, its plasma frequencies missed the measured ones by 13% in the median and were mostly too high, most of all in the magnets Fe and FeSn, at 1.7 and 2.6 times the measured."}, "notes": ["BoltzTraP2 interpolated the bands from 13464 irreducible k-points. The sums over the Fermi surface are at 300 K, without spin–orbit coupling. The plasma frequency is Drude's, unscreened. All electrons are taken to have one mean free path λ, which isn't calculated. Correlations that make electrons heavier are left out.", "In reality an actinide's 5f bands are much changed by spin–orbit coupling and by correlation, which are left out, so these figures are only a rough guide wherever those bands reach the Fermi level.", "The remaining notes are on the crystal's structure and ground state.", "Nearly all the compounds of Po from which the hull is built are copies of like elements' compounds, so a missing competing phase is likelier than usual.", "Few compounds of Pa have been made, so a missing competing phase is likelier than usual.", "DFT can miss strong correlation in the 5f bands of protactinium, so the real states at the Fermi level may be quite different.", "The ground state's two gaps alone don't show whether spin–orbit coupling has inverted the bands."], "caution": "Some of these results are doubtful; see the notes after them.", "values": {"plasma_frequency_eV": 0.6, "rms_fermi_velocity_1e5_m_per_s": 1.99, "resistivity_times_mean_free_path_1e-16_ohm_m2": 344, "lowest_plasma_frequency_eV": 0.52, "highest_plasma_frequency_eV": 0.63, "resistivity_times_mean_free_path_along_best_axis_1e-16_ohm_m2": 297, "resistivity_times_mean_free_path_along_worst_axis_1e-16_ohm_m2": 498}, "structure": {"cell": {"a": 8.151, "c": 7.515}, "sites": [["Rb", "2c", "1/3", "2/3", 0.25], ["Pa", "2a", 0, 0, 0], ["Po", "6h", 0.8257, 0.6514, 0.25]], "relaxed_in": "r²SCAN+rVV10", "starting_structure": "a guess, made by putting other elements into another crystal's structure, with its cell estimated from like compounds, by learned potentials and a fit to DFT's volumes"}, "ground_state": {"method": "r²SCAN+rVV10", "program": "dft", "energy_above_hull_meV_per_atom": 54, "magnetic_order": "none"}, "notes_on_the_results": {"notes": ["The plasma frequency is 0.63 eV in the ab plane and 0.52 along c, with a root mean square of 0.60. On their own k-mesh, these sums have 0.15 states per eV and atom at the Fermi level.", "The resistivity times λ is 297 × 10⁻¹⁶ Ω m² in the ab plane and 498 along c, with a harmonic mean of 344.", "In this method it has few carriers, whose number rests on a slight overlap of the bands, so these figures are only rough.", "The remaining notes are on the crystal's structure and ground state.", "The ground state's bands, in r²SCAN+rVV10, touch or overlap only slightly, and that functional can close a real gap."]}, "run_times": {"this_property": ["r²SCAN+rVV10 single point with band energies, 25 runs (10 atoms, 150 k-points): from 12 s (bands at 28 k-points) to 10 min (bands at 1,683 k-points) on 16 vCPUs, summing to 92 min.", "BoltzTraP2, band interpolation and Boltzmann transport, 6 runs (10 atoms, 5 bands): from 2 s (28 irreducible k-points) to 28 s (1,836 irreducible k-points) on 4 vCPUs (Intel Xeon), summing to 43 s.", "BoltzTraP2, band interpolation and Boltzmann transport, 2 runs (10 atoms, 5 bands): 2.9 min (4,800 irreducible k-points) and 20 min (13,464 irreducible k-points) on 32 vCPUs.", "Together these used 37 vCPU-hours."]}}